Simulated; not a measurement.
{"series": "Adsorption of the hydrides of Ge, As, Se and Br on Si(111), with one Cl on each top Si atom", "what_changes": "the element", "about": "These values are gathered from the members' own records, and the series may have further members that aren't given here. A pair of members is compared in the methods that have both. The methods disagree on it if two put it in opposite orders, each by more than any stated margin, and it's otherwise too close to tell if one is within that margin. Signs are counted likewise. A percentage is null where the mean size is within the margin. Agreement between methods doesn't show that they're right.", "quantities": [{"quantity": "adsorption energy, in eV", "methods_and_checks": ["Plane-wave PAW DFT, with one adsorbate in a periodic slab's cell. A learned potential proposed the poses, r²SCAN+rVV10 relaxed the best, and the other functionals took its lowest structure, which they relaxed again on metals and left as it was elsewhere, so another form may be lower in them. Each value is for the lowest structure found in which the adsorbate stays whole, counted from the clean slab and the free adsorbate, and is negative for binding. A member that reacted in every start, or in effect in its lowest structure, is missing. Reactions weren't searched for and no barrier was calculated, so a member with no remark on a lower product may be only metastable too. Members can also differ in their cell, as each one's coverage shows, and unlike surfaces in their slab's thickness and in how fully they're ended."], "members": [{"member": "GeH4", "note": "0.9 per nm²; no bond to the surface; its class is unchecked against measurements", "r²SCAN+rVV10": -0.14, "rev-vdW-DF2": -0.14, "RPBE-D3": -0.15, "HSE06-D3": -0.19, "ωB97M-V": -0.17}, {"member": "AsH3", "note": "0.9 per nm²; no bond to the surface; its class is unchecked against measurements", "r²SCAN+rVV10": -0.15, "rev-vdW-DF2": -0.14, "RPBE-D3": -0.16, "HSE06-D3": -0.2, "ωB97M-V": -0.17}, {"member": "HBr", "note": "0.9 per nm²; no bond to the surface; its class is unchecked against measurements", "r²SCAN+rVV10": -0.16, "rev-vdW-DF2": -0.14, "RPBE-D3": -0.16, "HSE06-D3": -0.18, "ωB97M-V": -0.16}], "agreement": {"margin": 0.05, "all methods": {"on_each_member's_sign": {"agree": 3, "disagree": 0}, "on_each_pair's_order": {"agree": 0, "disagree": 0, "too_close_to_tell": 3}}, "rev-vdW-DF2 against r²SCAN+rVV10": {"on_each_member's_sign": {"agree": 3, "disagree": 0}, "on_each_pair's_order": {"agree": 0, "disagree": 0, "too_close_to_tell": 3}, "mean_difference": 0.01, "mean_absolute_difference_as_percent_of_the_mean_size": 6.7, "mean_absolute_difference_in_changes_between_members_as_percent_of_their_mean_size": null}, "RPBE-D3 against r²SCAN+rVV10": {"on_each_member's_sign": {"agree": 3, "disagree": 0}, "on_each_pair's_order": {"agree": 0, "disagree": 0, "too_close_to_tell": 3}, "mean_difference": -0.00667, "mean_absolute_difference_as_percent_of_the_mean_size": 4.4, "mean_absolute_difference_in_changes_between_members_as_percent_of_their_mean_size": null}, "HSE06-D3 against r²SCAN+rVV10": {"on_each_member's_sign": {"agree": 3, "disagree": 0}, "on_each_pair's_order": {"agree": 0, "disagree": 0, "too_close_to_tell": 3}, "mean_difference": -0.04, "mean_absolute_difference_as_percent_of_the_mean_size": 26.7, "mean_absolute_difference_in_changes_between_members_as_percent_of_their_mean_size": null}, "ωB97M-V against r²SCAN+rVV10": {"on_each_member's_sign": {"agree": 3, "disagree": 0}, "on_each_pair's_order": {"agree": 0, "disagree": 0, "too_close_to_tell": 3}, "mean_difference": -0.0167, "mean_absolute_difference_as_percent_of_the_mean_size": 11.1, "mean_absolute_difference_in_changes_between_members_as_percent_of_their_mean_size": null}}}]}